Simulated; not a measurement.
{"formula": "La5ZnSi3", "space_group": "P-62m", "property": "magnetic ground state among collinear orders", "method": {"name": "r²SCAN", "program": "dft", "known_error": "On metals with no moment on V to Ni or in an f shell in our tests, it told rightly whether a magnet has a net moment or is an antiferromagnet in 4 of 7, gave moments to 7 of 18 that have no magnetic order, and made weak magnets' moments several times too large. Its competing phases and elements may have used any of our builds. Put on one zero, their energies agreed within 0.13 meV per atom in nine of ten, but about one magnetic run in fifty ended in another state."}, "notes": ["The moments are spins alone, and a site's is that within a sphere whose radius is about 0.4 of its atom's shortest bond.", "A label such as La3 counts that element's sites, in the structure's order.", "The polarisation is averaged over about 0.1 eV.", "r²SCAN can give a metal moments that are too large, or that the real one lacks, and can choose the wrong order."], "caution": "Some of these results are doubtful; see the notes after them.", "structure": {"cell": {"a": 9.238, "c": 6.709}, "sites": [["La", "3f", 0.2686, 0, 0], ["La", "3g", 0.6997, 0, 0.5], ["La", "4h", "1/3", "2/3", 0.2339], ["Zn", "2e", 0, 0, 0.3004], ["Si", "3f", 0.6199, 0, 0], ["Si", "3g", 0.3591, 0, 0.5]], "relaxed_in": "r²SCAN", "starting_structure": "a guess, made by putting other elements into another crystal's structure, and relaxing or resizing it with learned potentials"}, "values": {"magnetic_order": "ferromagnetic", "kind_of_order_is_decided_in_this_method": true, "net_moment_μB_per_formula_unit": 1.9, "magnetisation_T": 0.089, "site_moments_μB": {"La3": 0.27, "La1": 0.13, "La2": 0.09, "Si1": -0.05}, "spin_polarisation_at_fermi_level_percent": 13, "list_of_orders_from_another_structure_or_filling": [{"order": "parallel spins (0.4 μB on La)", "energy_meV_per_magnetic_atom": 0}, {"order": "spins opposed in none of the La–La pairs at 3.32 Å and 1/3 at 5.36 Å", "energy_meV_per_magnetic_atom": 17.0}, {"order": "spins opposed in half of the La–La pairs at 3.32 Å and none at 5.36 Å", "energy_meV_per_magnetic_atom": 30}, {"order": "spins opposed in none of the La–La pairs at 3.32 Å and 2/3 at 5.36 Å", "energy_meV_per_magnetic_atom": 35}]}, "ground_state": {"method": "r²SCAN", "program": "dft", "energy_above_hull_meV_per_atom": 102}, "notes_on_the_results": {"notes": ["By their coarse meshes of k-points, the list's energies can be several meV off.", "The runs in the list of orders had another structure, spin state or filling of the orbitals than the ground state, so their energies don't measure the coupling of its spins.", "The crystal's relaxation began in space group P6_3/mcm with 18 atoms in the primitive cell, and didn't keep that symmetry.", "This is the lowest state found from 13 collinear starts. The list's distances and energies, per magnetic atom, are from rougher runs with fewer k-points, on the structure to which parallel spins first relaxed. With the two compared states relaxed and with the full k-points, the best other state (spins opposed in half of the pairs at 3.32 Å and none at 5.36 Å) lies 9.8 meV per magnetic atom higher. Most of the moment lies outside the spheres of the atoms that count as magnetic, so these energies aren't couplings between those atoms' spins. The best other state turns over less often than the simplest orders do, as with two layers up and two down, or unevenly, as with one spin in four. Against parallel spins, the lowest of the simplest lies at +35 meV per magnetic atom in the rougher runs. The list leaves out further states, from +40 up. The atoms that count as magnetic here are 2/5 of the La.", "Parallel spins gain 26 meV per magnetic atom by a distortion that changes the crystal's symmetry, to which an opposed order led, and the comparison allows for that."]}}